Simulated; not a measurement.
{"step": "CCHCHCHCC* → CCHCHCHC* + C*", "face": "Al₃Sc(111)", "method": "r²SCAN+rVV10 single points in two plane-wave PAW programs, our DFT code and VASP 6.6.1 (at 600 eV, mostly on its GW or hard potentials, with real-space projectors and from a rough start in RPBE), on a saddle and the minima on its two sides, as rev-vdW-DF2 made them from a learned potential's path. They share the slab of 64 atoms, the k-mesh and the smearing. Both values are without spin, so that they can be compared. rev-vdW-DF2 found no moment at the saddle, though r²SCAN may have a lower, magnetic state. The minima needn't be the lowest states of the reactants and products, and a star marks what is adsorbed. This tests the programs, and says nothing of the functional's own error.", "bonded": {"before": "C to 3 Al and 1 Sc; C to 2 Al and 1 Sc (×2)", "top": "C to 3 Al and 2 Sc; C to 2 Al and 1 Sc (×2)", "after": "C to 3 Al and 2 Sc; C to 2 Al and 1 Sc (×2)"}, "top_above_the_minimum_before_it_eV": {"our DFT code": 0.675, "VASP": 0.68, "difference": "0.005 eV, 0.7% of their mean size"}, "top_above_the_minimum_after_it_eV": {"our DFT code": 0.378, "VASP": 0.369, "difference": "0.009 eV, 2.4% of their mean size"}, "run_times": ["r²SCAN+rVV10 single point on a slab in our DFT code, with a search for lower electronic states, 3 runs (73 atoms): 98 to 114 s each on 16 vCPUs (AMD EPYC, Intel Xeon)."]}